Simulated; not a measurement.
{"material": "Fm-3m NdSe(100) on P6₃mc InN(11-20)", "family": "metals on semiconductors and insulators", "design": {"substrate": "InN", "film": "NdSe", "fit": 1}, "method": "One abrupt interface between two stoichiometric slabs in vacuum, at 0 K, with the film strained to the substrate. Indices are on the axes of each space group's standard setting. Each crystal was relaxed beforehand in r²SCAN+rVV10 in VASP. The learned potential PET-MAD ranked its faces and endings, and with D3 chose the arrangement, and but for magnetic metals and some other magnets set the film's thinning and inner displacements and each slab's far face, which DFT holds as they are. r²SCAN+rVV10 in our DFT code (PAW, 480 eV, dipole correction) relaxed up to 6 Å on each side of the interface, and the same atoms of each slab alone, for up to three pairs of endings. The values are those of the pair with the highest work of separation less the cost of its two cuts, which is the potential's less what the bare slabs gain in DFT. Band edges are those of the unstrained bulk crystals in HSE06, plus any spin–orbit shift from r²SCAN in VASP, lined up by the atoms' potentials in each slab's middle, and followed to the interface along any field there.", "check_against_measurements": {"summary": "The barriers were compared with published measurements on 249 pairs, whatever face was measured and with a pair's two barriers related by its measured gap, and were 0.45 eV off for electrons and 0.53 for holes (root mean square), with the largest misses on wide gaps. Their differences between two substrates under one metal beat predicting none, though for electrons only narrowly without the gaps of over 5 eV, but those between two metals on one substrate didn't: they were 0.44 eV off against 0.38, though 70% of those measured at 0.2 eV or more had the right sign. The works were compared with those of 62 pairs, mostly from liquid drops on ceramics or glass and then raised by 28% (the median by which the solid metals' calculated surface energies exceed their liquids' measured surface tensions), and were 0.76 J/m² too high on average, most of all on nitrides, SiC and diamond, and their differences were worse than predicting none (1.04 against 0.54 J/m²). The dipole is unchecked. Where two metals' barriers were calculated to differ by 0.65 eV or more, the measured difference was typically a third of that, so a ranking of metals is the calculation's, and may not hold in real contacts. The 25 electron barriers that were calculated at 0.6 eV or less, with 1.5 eV or more for holes, were 0.5 eV too low on average. About a fifth of the library was added after this comparison: most of its magnets, ordered alloys and semimetals, every crystal of over 24 atoms, and those with Pr, Nd or a noble gas. Eleven electron barriers with those metals, seven of them Cr's, were then 0.77 eV off, or 0.43 without Cr on BN, which was 2.2 eV too low. Three more were stopped unfinished.", "properties": {"electron barrier": {"bar": "missed, with an error in a change of substrate of 0.63 eV, against a bar of 0.40 and 1.31 for predicting no change", "least_change_taken_as_resolved": "0.65 eV"}, "hole barrier": {"bar": "missed, with an error in a change of substrate of 0.80 eV, against a bar of 0.40 and 1.71 for predicting no change", "least_change_taken_as_resolved": "0.8 eV"}}, "failed": {"a barrier's change between two metals on one substrate": "an error of 0.44 eV, against a bar of 0.40 and 0.38 for predicting no change", "work of separation": "an error in a change of 1.04 J/m², against a bar of 0.45 and 0.54 for predicting no change"}}, "warnings": ["The 4f electrons of Nd are held in the core, as for a trivalent atom, by pslibrary's PAW files with an added f projector that was set by agreement with VASP.", "Nothing tests how far the two crystals would react in time, or whether this interface could be grown. Other faces, endings or oxygen contents can give very different values."], "caution": "Some of these results are doubtful; see the notes after them.", "substrate": {"formula": "InN", "space_group": "P6_3mc", "lattice_lengths_A": [3.54, 3.54, 5.723], "face": "(11-20)", "cells_in_the_ending": 1, "outer_planes_before_relaxing": "In₂N₂, In₂N₂ at 1.8 Å", "on_the_relaxed_bare_face": "each element's outermost atom lies at a depth of 0.0 Å for N and 0.2 Å for In", "hse06_gap_eV": 0.68, "r2scan_rvv10_gap_without_spin_orbit_coupling_eV": 0.04, "spin_orbit_coupling_included": true, "bare_ionisation_energy_eV": 5.95, "bare_electron_affinity_eV": 5.27}, "film": {"formula": "NdSe", "space_group": "Fm-3m", "lattice_lengths_A": [5.956, 5.956, 5.956], "face": "(100)", "cells_in_the_ending": 1, "outer_planes_before_relaxing": "NdSe, NdSe at 3.0 Å", "on_the_relaxed_bare_face": "each element's outermost atom lies at a depth of 0.0 Å for Se and 0.4 Å for Nd", "note": "The lattice lengths are the unstrained crystal's, and the bare levels the strained film's.", "bare_work_function_eV": 2.54}, "fit": "2 cells of NdSe(100) on 1 of InN(11-20), with [010] along [0001], in 35.1 Å² and 68 atoms; the film is strained by +3.0% and −3.9% in the plane and +0.4% along its normal", "values": {"electron_barrier_eV": -1.16, "hole_barrier_eV": 1.85, "work_of_separation_J_per_m2": 2.0, "shortest_distance_across_A": 2.4, "interface_dipole_eV": -1.57}, "standard_errors": {"electron_barrier_eV": 1.16, "hole_barrier_eV": 1.16, "interface_dipole_eV": 1.16}, "definitions": {"electron_barrier_eV": "The substrate's conduction edge less the Fermi level.", "hole_barrier_eV": "The Fermi level less the substrate's valence edge.", "work_of_separation_J_per_m2": "The energy to part the interface into two relaxed slabs, with the film still strained.", "shortest_distance_across_A": "The shortest distance between an atom of the substrate and one of the film.", "interface_dipole_eV": "How far joining raises the film's levels against the substrate's, from where a common vacuum level puts them.", "standard_errors": "Rough allowances for tied endings, a field in a slab, charge in r²SCAN's bands or a semimetal's gap on the k-mesh. They aren't statistical, and leave out the method's own error."}, "search": ["the learned potential PET-MAD, with D3's dispersion, relaxed 32 placings, and has a work of separation of 1.93 J/m² for this one", "InN ends, before relaxing and in one cell of its face, in In₂N₂, In₂N₂ at 1.8 Å", "NdSe ends, before relaxing and in one cell of its face, in NdSe, NdSe at 3.0 Å", "the potential has no spin, and was given La in place of Nd"], "other_endings": [], "bonding": "shortest distance across 2.40 Å (Nd–N, the film's atom first); contacts within 1.17 times their covalent radii and 0.7 Å of both atoms' shortest: Nd–N 5.7 per nm² at 2.40 Å, Se–In 5.7 per nm² at 2.80 Å", "structure": {"cell_A": [[5.723, 0.0, 0.0], [0.0, 6.132, 0.0], [0.0, 0.0, 48.0]], "symbols": "In In N N In In N N In In N N In In N N In In N N In In N N In In N N In In N N In In N N In In N N In In N N In In N N In In N N Nd Se Nd Se Nd Se Nd Se Nd Se Nd Se Nd Se Nd Se", "substrate_atoms": 52, "positions_from_the_learned_potential_A": [[5.6, 3.88, 7.67], [2.74, 2.25, 7.67], [3.57, 4.13, 7.42], [0.71, 2.0, 7.42], [0.01, 0.99, 9.17], [2.87, 5.14, 9.18], [3.57, 1.03, 9.22], [0.71, 5.1, 9.22], [0.0, 4.08, 11.01], [2.87, 2.05, 11.01], [3.56, 4.1, 10.98], [0.7, 2.03, 10.97], [0.01, 1.02, 12.75], [2.87, 5.11, 12.75], [3.57, 1.02, 12.75], [0.7, 5.11, 12.75], [0.01, 4.09, 14.52], [2.87, 2.04, 14.52], [3.57, 4.09, 14.52], [0.7, 2.04, 14.52], [0.01, 1.02, 16.29], [2.87, 5.11, 16.29], [3.57, 1.02, 16.29], [0.7, 5.11, 16.29], [0.01, 4.09, 18.06], [2.87, 2.04, 18.06], [3.57, 4.09, 18.06], [0.7, 2.04, 18.06], [0.01, 1.02, 19.84], [2.87, 5.11, 19.84], [3.57, 1.02, 19.84], [0.7, 5.11, 19.84], [0.01, 4.09, 21.61], [2.87, 2.04, 21.61], [3.57, 4.09, 21.61], [0.7, 2.04, 21.61], [0.01, 1.02, 23.38], [2.87, 5.11, 23.38], [3.57, 1.02, 23.38], [0.7, 5.11, 23.38], [5.71, 4.08, 25.09], [2.85, 2.06, 25.09], [3.55, 4.09, 25.19], [0.69, 2.04, 25.19], [5.69, 1.0, 26.9], [2.83, 5.13, 26.9], [3.54, 1.03, 26.92], [0.68, 5.11, 26.93], [5.61, 3.98, 28.49], [2.75, 2.15, 28.5], [3.49, 4.15, 28.76], [0.63, 1.98, 28.75], [0.44, 4.6, 40.23], [0.44, 1.54, 40.58], [0.44, 1.53, 37.36], [0.44, 4.6, 37.31], [0.44, 4.59, 34.36], [0.44, 1.52, 34.23], [0.45, 1.53, 31.11], [0.46, 4.63, 31.21], [3.3, 1.54, 40.23], [3.3, 4.6, 40.58], [3.3, 4.6, 37.36], [3.3, 1.53, 37.31], [3.3, 1.54, 34.36], [3.3, 4.61, 34.23], [3.31, 4.58, 31.12], [3.32, 1.48, 31.21]], "relaxed_positions_A": [[5.6, 3.88, 7.67], [2.74, 2.25, 7.67], [3.57, 4.13, 7.42], [0.71, 2.0, 7.42], [0.01, 0.99, 9.17], [2.87, 5.14, 9.18], [3.57, 1.03, 9.22], [0.71, 5.1, 9.22], [0.0, 4.08, 11.01], [2.87, 2.05, 11.01], [3.56, 4.1, 10.98], [0.7, 2.03, 10.97], [0.01, 1.02, 12.75], [2.87, 5.11, 12.75], [3.57, 1.02, 12.75], [0.7, 5.11, 12.75], [0.01, 4.09, 14.52], [2.87, 2.04, 14.52], [3.57, 4.09, 14.52], [0.7, 2.04, 14.52], [0.01, 1.02, 16.29], [2.87, 5.11, 16.29], [3.57, 1.02, 16.29], [0.7, 5.11, 16.29], [0.01, 4.09, 18.06], [2.87, 2.04, 18.06], [3.57, 4.09, 18.06], [0.7, 2.04, 18.06], [0.01, 1.02, 19.84], [2.87, 5.11, 19.84], [3.57, 1.02, 19.84], [0.7, 5.11, 19.84], [0.01, 4.09, 21.61], [2.87, 2.04, 21.61], [3.57, 4.09, 21.61], [0.7, 2.04, 21.61], [0.01, 1.02, 23.38], [2.87, 5.11, 23.38], [3.57, 1.02, 23.38], [0.7, 5.11, 23.38], [5.71, 4.08, 25.11], [2.85, 2.05, 25.11], [3.55, 4.1, 25.18], [0.68, 2.03, 25.18], [5.69, 1.0, 26.93], [2.83, 5.13, 26.93], [3.54, 1.03, 26.92], [0.67, 5.1, 26.92], [5.61, 3.98, 28.52], [2.75, 2.15, 28.52], [3.49, 4.15, 28.76], [0.63, 1.98, 28.76], [0.46, 4.6, 40.07], [0.46, 1.54, 40.42], [0.47, 1.53, 37.2], [0.47, 4.6, 37.15], [0.47, 4.59, 34.23], [0.47, 1.52, 34.19], [0.5, 1.56, 31.12], [0.51, 4.66, 31.16], [3.32, 1.54, 40.07], [3.33, 4.6, 40.42], [3.33, 4.6, 37.2], [3.33, 1.53, 37.15], [3.33, 1.54, 34.23], [3.33, 4.61, 34.19], [3.36, 4.57, 31.12], [3.37, 1.47, 31.16]], "largest_force_eV_per_A": 0.03}, "notes_on_the_results": {"known_limit": "Against measurements of liquid metals on crystals with a gap, this method's works of separation did worse than predicting no change. They are those of ideal, clean faces, and can be many times the measured ones, above all on diamond, SiC and nitrides. ", "warnings": ["r²SCAN all but closes InN's gap, so its edges are less sure.", "The Fermi level has reached r²SCAN's own conduction band, whose carriers hold it back, so the barriers are less sure. The edges are read just behind the relaxed atoms.", "A negative barrier's size isn't reliable, since the edges were corrected after the charge had settled, and the k-mesh misses the band's extremum. It means that there is little or no barrier, and that the other is about the gap."]}, "run_times": ["structure search with the learned potential PET-MAD and D3 (68 atoms): 165 s on 16 vCPUs (Intel Xeon).", "r²SCAN+rVV10 potentials and edges of a bulk crystal in our DFT code (4 atoms): 4 s on 16 vCPUs (AMD EPYC).", "HSE06 band edges of a bulk crystal in our DFT code (4 atoms): 6 s on 16 vCPUs (AMD EPYC).", "r²SCAN+rVV10 relaxation of a slab in our DFT code, 3 runs (16 to 68 atoms): 42 to 170 s each on 16 vCPUs (AMD EPYC, Intel Xeon).", "r²SCAN+rVV10 single point of a slab in our DFT code, 3 runs (16 to 68 atoms): 64 to 159 s each on 16 vCPUs (Intel Xeon)."]}